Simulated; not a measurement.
{"formula": "Lu5Os2O12", "space_group": "C2/m", "property": "magnetic ground state among collinear orders", "method": {"name": "r²SCAN", "program": "dft", "known_error": "On insulators without a U in our tests, it told rightly whether a magnet has a net moment or is an antiferromagnet in 124 of 135, missed measured ordered moments by 0.4 μB on average, and gave an order to 9 of 22 that really have none. Its competing phases and elements may have used any of our builds. Put on one zero, their energies agreed within 0.13 meV per atom in nine of ten, but about one magnetic run in fifty ended in another state."}, "notes": ["The moments are spins alone, and a site's is that within a sphere whose radius is about 0.4 of its atom's shortest bond. That holds only a third to three quarters of a 4d or 5d ion's spin.", "A label such as O1 counts that element's sites, in the structure's order.", "The values with spin–orbit coupling rest on a further run, with no atom moved and the spins started along c. All the others leave it out.", "The magnetic orders were compared without spin–orbit coupling, which is strong on Os, and can change which is lowest."], "caution": "Some of these results are doubtful; see the notes after them.", "values": {"magnetic_order": "antiferromagnetic", "kind_of_order_is_decided_in_this_method": true, "net_moment_μB_per_formula_unit": 0.0, "site_moments_μB": {"Os": [0.7, -0.7], "O1": [0.04, -0.04], "O4": [0.12, -0.12]}, "with_spin_orbit": {"sizes_of_spin_moments_μB": {"Os": 0.66}}, "without_it_on_the_same_k_points": {"sizes_of_spin_moments_μB": {"Os": 0.7}}, "list_of_orders": [{"order": "the ground state's order (spins opposed in none of the Os–Os pairs at 2.46 Å, all at 3.12 Å, half at 6.12 Å and none at 7.31 Å)", "energy_meV_per_magnetic_atom": -21}, {"order": "spins opposed in none of the Os–Os pairs at 2.46 Å, all at 3.12 Å, half at 6.12 Å and all at 7.31 Å", "energy_meV_per_magnetic_atom": -21}, {"order": "spins opposed in none of the Os–Os pairs at 2.46 Å, none at 3.12 Å, all at 6.12 Å and all at 7.31 Å", "energy_meV_per_magnetic_atom": -3.3}, {"order": "parallel spins (0.2 to 0.8 μB on Os), with some smaller moments reversed", "energy_meV_per_magnetic_atom": -3.3}, {"order": "parallel spins", "energy_meV_per_magnetic_atom": 0}, {"order": "spins opposed in all of the Os–Os pairs at 2.46 Å, none at 3.12 Å, half at 6.12 Å and all at 7.31 Å", "energy_meV_per_magnetic_atom": 70}]}, "structure": {"cell": {"a": 12.229, "b": 5.568, "c": 7.308, "beta": 107.65}, "sites": [["Lu", "2a", 0, 0, 0], ["Lu", "4i", 0.3, 0, 0.14], ["Lu", "4i", 0.3117, 0, 0.6737], ["Os", "4h", 0, 0.2208, 0.5], ["O", "4i", 0.0026, 0, 0.2934], ["O", "4i", 0.4993, 0, 0.3207], ["O", "8j", 0.1524, 0.2522, 0.0714], ["O", "8j", 0.1677, 0.2525, 0.5882]], "relaxed_in": "r²SCAN", "starting_structure": "a guess, made by putting other elements into another crystal's structure, and relaxing or resizing it with learned potentials"}, "ground_state": {"method": "r²SCAN", "program": "dft", "energy_above_hull_meV_per_atom": 0}, "notes_on_the_results": {"notes": ["By their coarse meshes of k-points, the list's energies can be several meV off.", "Spins are parallel out to 2.46 Å, and opposed in all of the Os–Os pairs at 3.11 Å. The spins form (110) layers 2.2 to 2.8 Å apart, two up and two down.", "This is the lowest state found from 16 collinear starts. The list's distances and energies, per Os, are from rougher runs with fewer k-points, on the structure relaxed from parallel spins. With the two compared states relaxed and with the full k-points, this state lies 22 meV per Os below the state that is the list's zero. Started afresh on this state's own structure, with no atom moved, parallel spins lie 23 meV per Os above it. The list leaves out further states, from −3.1 up. In the list, the state at +70 is a metal.", "The ground state's band edges weren't searched for again with spin–orbit coupling, so its gap with that may be too wide.", "Without a U, the gap in r²SCAN of a compound with moments on an open d shell can be several times too narrow."]}}